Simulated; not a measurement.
{"formula": "La3(SeO3)4F", "space_group": "P6_3mc", "property": "orbital make-up of the electronic states", "method": {"name": "r²SCAN, with Löwdin's projections of the states", "program": "our DFT code", "known_error": "In our tests on 61 crystals, our DFT code and VASP agreed within 0.05 eV on a centre and 1 point on a share nine times in ten, but another choice of orbitals often changes a share by 10 to 60% of itself, and typically moves a centre by 0.1 eV, or by 0.3 for an early metal's d and 0.7 for a metal's p."}, "notes": ["Our DFT code projects the states on free atoms' orbitals, made orthogonal by Löwdin's method, and our own script averages over energy, so counts and shares are approximate.", "A shell's centre is the mean energy of the middle 80% of its filled states, over all its element's atoms, and its marks are the means around their 10% and 90% points. Its count includes its share of the bonds, so a formally empty shell has one too.", "What a shell has below the lowest energy that is counted, as in the 2s bands of N, O and F, is left out, so its count can be short.", "Energies are from the valence-band top, and states are counted down to −12 eV. A shell may have gaps between its marks, so its centre is a mean and needn't be a level. Weight in a distant band can pull a mark far out, and the centre too.", "The shares of the highest filled and the lowest empty state are means over any states that are degenerate with them. Those within 0.3 eV can differ, since a flatter band nearby can outweigh that state.", "The rest of the states lies in shells that aren't named, such as most elements' outer s, or in no orbital, as between the atoms. Most metals' empty p shells aren't projected on, so their neighbours' counts and shares take in part of that weight.", "The d shell of La is wide enough to take in part of the neighbours' states, so its weight in the filled states can be too high.", "The f shell of La is empty in the free atom, so its count is mixed in from other states, and its weight in the filled states depends much on the projection.", "r²SCAN puts the empty f levels of La too low, so their share of the lowest empty states can be too high.", "These states are calculated without spin–orbit coupling, which would split Se 4p.", "The remaining notes are on the crystal's structure and ground state.", "The gap in r²SCAN is typically 20 to 30% too narrow, by our tests."], "values": {"filled_shells": {"La 5d": {"electrons_per_atom": 1.0, "centre_eV": -3.03, "lower_mark_eV": -5.8, "upper_mark_eV": -0.7}, "La 4f": {"electrons_per_atom": 0.2, "centre_eV": -1.99, "lower_mark_eV": -4.9, "upper_mark_eV": -0.4}, "Se 4p": {"electrons_per_atom": 2.1, "centre_eV": -4.36, "lower_mark_eV": -5.7, "upper_mark_eV": -0.8}, "O 2p": {"electrons_per_atom": 4.8, "centre_eV": -2.11, "lower_mark_eV": -5.2, "upper_mark_eV": -0.4}, "F 2p": {"electrons_per_atom": 5.5, "centre_eV": -3.41, "lower_mark_eV": -4.1, "upper_mark_eV": -2.8}}, "shares_within_0.3_eV_of_the_valence_band_top_percent": {"O 2p": 76, "Se 4p": 10, "La 5d": 2, "La 4f": 1, "F 2p": 1, "the rest": 10}, "shares_within_0.3_eV_of_the_conduction_band_bottom_percent": {"Se 4p": 37, "La 4f": 19, "La 5d": 13, "O 2p": 12, "the rest": 20}, "shares_of_the_highest_filled_state_percent": {"O 2p": 72, "Se 4p": 11, "La 5d": 3, "La 4f": 1, "the rest": 13}, "shares_of_the_lowest_empty_state_percent": {"Se 4p": 31, "La 4f": 18, "La 5d": 17, "O 2p": 11, "the rest": 22}}, "structure": {"cell": {"a": 10.752, "c": 7.313}, "sites": [["La", "6c", 0.4638, 0.5362, 0], ["Se", "2b", "1/3", "2/3", 0.4265], ["Se", "6c", 0.1567, 0.8433, 0.7675], ["O", "6c", 0.1818, 0.8182, 0.9912], ["O", "6c", 0.4157, 0.5843, 0.3222], ["O", "12d", 0.0841, 0.414, 0.6974], ["F", "2b", "1/3", "2/3", 0.9572]], "relaxed_in": "r²SCAN", "starting_structure": "a guess, made by putting other elements into another crystal's structure, and relaxing or resizing it with learned potentials"}, "ground_state": {"method": "r²SCAN", "program": "our DFT code", "energy_above_hull_meV_per_atom": 0, "magnetic_order": "none"}, "run_times": {"this_property": ["Our DFT code, r²SCAN single point with density of states (40 atoms, 36 k-points, 288-point k-mesh for the density of states): 2.3 min on 16 vCPUs (AMD EPYC)."]}}